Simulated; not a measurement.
{"material": "P4/mmm TaRu(101) on P4₂/m PdS(001)", "family": "metals on semiconductors and insulators", "design": {"substrate": "PdS", "film": "TaRu", "fit": 1}, "method": "One abrupt interface between two stoichiometric slabs in vacuum, at 0 K, with the film strained to the substrate. Indices are on the axes of each space group's standard setting. Each crystal was relaxed beforehand in r²SCAN+rVV10 in VASP. The learned potential PET-MAD ranked its faces and endings, and with D3 chose the arrangement, and but for magnetic metals and some other magnets set the film's thinning and inner displacements and each slab's far face, which DFT holds as they are. r²SCAN+rVV10 in our DFT code (PAW, 480 eV, dipole correction) relaxed up to 6 Å on each side of the interface, and the same atoms of each slab alone, for up to three pairs of endings. The values are those of the pair with the highest work of separation less the cost of its two cuts, which is the potential's less what the bare slabs gain in DFT. Band edges are those of the unstrained bulk crystals in HSE06, plus any spin–orbit shift from r²SCAN in VASP, lined up by the atoms' potentials in each slab's middle, and followed to the interface along any field there.", "check_against_measurements": {"summary": "The barriers were compared with published measurements on 249 pairs, whatever face was measured and with a pair's two barriers related by its measured gap, and were 0.45 eV off for electrons and 0.53 for holes (root mean square), with the largest misses on wide gaps. Their differences between two substrates under one metal beat predicting none, though for electrons only narrowly without the gaps of over 5 eV, but those between two metals on one substrate didn't: they were 0.44 eV off against 0.38, though 70% of those measured at 0.2 eV or more had the right sign. The works were compared with those of 62 pairs, mostly from liquid drops on ceramics or glass and then raised by 28% (the median by which the solid metals' calculated surface energies exceed their liquids' measured surface tensions), and were 0.76 J/m² too high on average, most of all on nitrides, SiC and diamond, and their differences were worse than predicting none (1.04 against 0.54 J/m²). The dipole is unchecked. Where two metals' barriers were calculated to differ by 0.65 eV or more, the measured difference was typically a third of that, so a ranking of metals is the calculation's, and may not hold in real contacts. The 25 electron barriers that were calculated at 0.6 eV or less, with 1.5 eV or more for holes, were 0.5 eV too low on average. About a fifth of the library was added after this comparison: most of its magnets, ordered alloys and semimetals, every crystal of over 24 atoms, and those with Pr, Nd or a noble gas. Eleven electron barriers with those metals, seven of them Cr's, were then 0.77 eV off, or 0.43 without Cr on BN, which was 2.2 eV too low. Three more were stopped unfinished.", "properties": {"electron barrier": {"bar": "missed, with an error in a change of substrate of 0.63 eV, against a bar of 0.40 and 1.31 for predicting no change", "least_change_taken_as_resolved": "0.65 eV"}, "hole barrier": {"bar": "missed, with an error in a change of substrate of 0.80 eV, against a bar of 0.40 and 1.71 for predicting no change", "least_change_taken_as_resolved": "0.8 eV"}}, "failed": {"a barrier's change between two metals on one substrate": "an error of 0.44 eV, against a bar of 0.40 and 0.38 for predicting no change", "work of separation": "an error in a change of 1.04 J/m², against a bar of 0.45 and 0.54 for predicting no change"}}, "known_limit": "Against measurements of liquid metals on crystals with a gap, this method's works of separation did worse than predicting no change. They are those of ideal, clean faces, and can be many times the measured ones, above all on diamond, SiC and nitrides.", "warnings": ["Nothing tests how far the two crystals would react in time, or whether this interface could be grown. Other faces, endings or oxygen contents can give very different values."], "caution": "Some of these results are doubtful; see the notes after them.", "substrate": {"formula": "PdS", "space_group": "P4_2/m", "lattice_lengths_A": [6.448, 6.448, 6.615], "face": "(001)", "cells_in_the_ending": 2, "outer_planes_before_relaxing": "Pd₃, Pd₂S₈ at 1.7 Å", "on_the_relaxed_bare_face": "each element's outermost atom lies at a depth of 0.0 Å for Pd and 0.3 Å for S", "hse06_gap_eV": 0.88, "r2scan_rvv10_gap_without_spin_orbit_coupling_eV": 0.17, "spin_orbit_coupling_included": true, "bare_ionisation_energy_eV": 6.24, "bare_electron_affinity_eV": 5.36}, "film": {"formula": "TaRu", "space_group": "P4/mmm", "lattice_lengths_A": [3.042, 3.042, 3.378], "face": "(101)", "cells_in_the_ending": 1, "outer_planes_before_relaxing": "TaRu, TaRu at 2.3 Å", "on_the_relaxed_bare_face": "each element's outermost atom lies at a depth of 0.0 Å for Ta and 0.2 Å for Ru", "note": "The lattice lengths are the unstrained crystal's, and the bare levels the strained film's.", "bare_work_function_eV": 4.68}, "fit": "6 cells of TaRu(101) on 2 of PdS(001), with [10-1] along [110], in 83.1 Å² and 184 atoms; the film is strained by +0.3% and −0.1% in the plane and +0.0% along its normal", "values": {"electron_barrier_eV": -0.19, "hole_barrier_eV": 1.08, "work_of_separation_J_per_m2": 3.41, "shortest_distance_across_A": 2.29, "interface_dipole_eV": -0.48}, "standard_errors": {"electron_barrier_eV": 0.2, "hole_barrier_eV": 0.2, "interface_dipole_eV": 0.2}, "definitions": {"electron_barrier_eV": "The substrate's conduction edge less the Fermi level.", "hole_barrier_eV": "The Fermi level less the substrate's valence edge.", "work_of_separation_J_per_m2": "The energy to part the interface into two relaxed slabs, with the film still strained.", "shortest_distance_across_A": "The shortest distance between an atom of the substrate and one of the film.", "interface_dipole_eV": "How far joining raises the film's levels against the substrate's, from where a common vacuum level puts them.", "standard_errors": "Rough allowances for tied endings, a field in a slab, charge in r²SCAN's bands or a semimetal's gap on the k-mesh. They aren't statistical, and leave out the method's own error."}, "search": ["the learned potential PET-MAD, with D3's dispersion, relaxed 32 placings, and has a work of separation of 3.82 J/m² for this one", "PdS(001) is made neutral by a partly filled outer plane, and ends, before relaxing and in 2 cells of its face, in Pd₃, Pd₂S₈ at 1.7 Å", "TaRu ends, before relaxing and in one cell of its face, in TaRu, TaRu at 2.3 Å"], "other_endings": [], "bonding": "shortest distance across 2.29 Å (Ru–S, the film's atom first); contacts within 1.17 times their covalent radii and 0.7 Å of both atoms' shortest: Ru–S 6.0 per nm² at 2.29–2.40 Å, Ta–S 18.0 per nm² at 2.37–2.69 Å, Ru–Pd 2.4 per nm² at 2.64–2.78 Å, Ta–Pd 4.8 per nm² at 2.79–3.14 Å", "structure": {"cell_A": [[6.448, 6.448, 0.0], [-6.448, 6.448, 0.0], [0.0, 0.0, 48.0]], "symbols": "Pd Pd Pd S S S S Pd Pd S S S S Pd Pd Pd Pd Pd Pd S S S S Pd Pd S S S S Pd Pd Pd Pd Pd Pd S S S S Pd Pd S S S S Pd Pd Pd Pd Pd Pd S S S S Pd Pd S S S S Pd Pd Pd Pd Pd Pd S S S S Pd Pd S S S S Pd Pd Pd Pd Pd Pd S S S S Pd Pd S S S S Pd Pd Pd Pd Pd Pd S S S S Pd Pd S S S S Pd Pd Pd Ta Ru Ta Ru Ta Ru Ta Ru Ta Ru Ta Ru Ta Ru Ta Ru Ta Ru Ta Ru Ta Ru Ta Ru Ta Ru Ta Ru Ta Ru Ta Ru Ta Ru Ta Ru Ta Ru Ta Ru Ta Ru Ta Ru Ta Ru Ta Ru Ta Ru Ta Ru Ta Ru Ta Ru Ta Ru Ta Ru Ta Ru Ta Ru Ta Ru Ta Ru Ta Ru Ta Ru", "substrate_atoms": 112, "positions_from_the_learned_potential_A": [[3.25, 3.26, 7.1], [-2.42, 5.81, 6.74], [-3.04, 3.17, 7.16], [2.31, 5.37, 7.33], [-1.88, 7.77, 7.61], [-4.46, 5.19, 7.46], [4.33, 7.51, 7.43], [-0.01, 0.05, 7.56], [0.21, 6.35, 7.49], [1.32, 1.99, 7.72], [-1.2, 10.93, 7.72], [1.33, 8.43, 7.73], [-0.84, 4.19, 7.17], [0.03, 9.65, 9.24], [3.51, 4.94, 9.3], [-3.45, 8.02, 9.36], [0.0, 3.24, 9.16], [-3.1, 4.89, 9.34], [3.01, 7.95, 9.33], [-1.2, 10.89, 10.8], [1.19, 2.03, 10.78], [-1.25, 4.44, 10.73], [1.23, 8.42, 10.81], [-6.44, 6.45, 10.97], [-0.01, 6.42, 10.94], [-1.98, 7.68, 11.12], [1.99, 5.21, 11.08], [4.48, 7.67, 11.12], [-4.46, 5.21, 11.13], [3.22, 6.45, 12.61], [1.66, 3.43, 12.61], [-1.66, 9.47, 12.61], [-3.22, 6.45, 12.61], [1.66, 9.87, 12.61], [-1.66, 3.02, 12.61], [1.98, 5.2, 14.12], [-1.98, 7.69, 14.12], [-4.46, 5.2, 14.12], [4.46, 7.69, 14.12], [0.0, 0.0, 14.26], [0.0, 6.45, 14.26], [1.25, 1.98, 14.4], [-1.25, 10.91, 14.4], [1.25, 8.43, 14.4], [-1.25, 4.46, 14.4], [-0.0, 9.67, 15.91], [3.43, 4.79, 15.91], [-3.43, 8.11, 15.91], [0.0, 3.22, 15.91], [-3.02, 4.79, 15.91], [3.02, 8.11, 15.91], [-1.25, 10.91, 17.43], [1.25, 1.98, 17.43], [-1.25, 4.46, 17.43], [1.25, 8.43, 17.43], [0.0, 0.0, 17.57], [0.0, 6.45, 17.57], [-1.98, 7.69, 17.71], [1.98, 5.2, 17.71], [4.46, 7.69, 17.71], [-4.46, 5.2, 17.71], [3.22, 6.45, 19.22], [1.66, 3.43, 19.22], [-1.66, 9.47, 19.22], [-3.22, 6.45, 19.22], [1.66, 9.87, 19.22], [-1.66, 3.02, 19.22], [1.98, 5.2, 20.74], [-1.98, 7.69, 20.74], [-4.46, 5.2, 20.74], [4.46, 7.69, 20.74], [0.0, 0.0, 20.88], [0.0, 6.45, 20.88], [1.25, 1.98, 21.01], [-1.25, 10.91, 21.01], [1.25, 8.43, 21.01], [-1.25, 4.46, 21.01], [-0.0, 9.67, 22.53], [3.43, 4.79, 22.53], [-3.43, 8.11, 22.53], [0.0, 3.22, 22.53], [-3.02, 4.79, 22.53], [3.02, 8.11, 22.53], [-1.27, 10.88, 24.1], [1.23, 2.03, 24.07], [-1.23, 4.43, 24.01], [1.3, 8.5, 24.03], [6.37, 6.53, 24.18], [0.04, 6.37, 23.99], [-1.99, 7.56, 24.23], [2.05, 5.19, 24.39], [4.39, 7.72, 24.5], [-4.51, 5.38, 24.18], [3.36, 6.32, 26.06], [1.64, 3.39, 25.92], [-1.5, 9.19, 25.81], [-3.21, 6.32, 25.81], [1.69, 10.14, 25.68], [-1.81, 3.2, 25.84], [2.37, 4.83, 27.65], [-1.5, 7.22, 27.19], [-4.74, 5.43, 27.48], [4.66, 6.93, 28.21], [-0.52, 11.8, 26.7], [0.9, 7.62, 26.17], [0.69, 2.22, 27.92], [-1.08, 10.0, 28.22], [1.12, 7.58, 28.42], [-2.01, 4.09, 28.19], [-3.52, 8.19, 27.8], [-0.15, 5.22, 27.32], [2.97, 8.73, 27.66], [2.96, 7.24, 41.26], [-0.8, 1.31, 41.04], [-1.88, 2.39, 39.01], [4.03, 6.15, 38.99], [3.0, 7.27, 36.73], [-0.76, 1.36, 36.73], [-1.8, 2.45, 34.49], [4.09, 6.21, 34.5], [3.04, 7.31, 32.28], [-0.72, 1.37, 32.23], [-1.73, 2.38, 29.87], [4.03, 6.15, 30.29], [-0.27, 4.01, 41.26], [2.42, 4.53, 41.04], [1.35, 5.62, 39.01], [0.81, 2.93, 38.99], [-0.22, 4.04, 36.73], [2.46, 4.58, 36.73], [1.4, 5.68, 34.49], [0.88, 3.0, 34.49], [-0.19, 4.08, 32.22], [2.47, 4.6, 32.24], [1.4, 5.66, 29.79], [0.89, 2.97, 30.22], [-1.34, 11.53, 41.26], [-5.1, 5.61, 41.04], [-6.17, 6.69, 39.01], [-0.27, 10.45, 38.99], [-1.3, 11.57, 36.73], [-5.06, 5.66, 36.73], [-6.11, 6.75, 34.5], [-0.21, 10.51, 34.5], [-1.25, 11.6, 32.24], [-5.01, 5.68, 32.28], [-6.03, 6.7, 29.35], [-0.1, 10.65, 30.25], [-4.57, 8.31, 41.26], [-1.88, 8.83, 41.04], [-2.95, 9.92, 39.01], [-3.49, 7.22, 38.99], [-4.52, 8.34, 36.73], [-1.83, 8.88, 36.73], [-2.88, 9.97, 34.49], [-3.42, 7.29, 34.48], [-4.5, 8.36, 32.24], [-1.8, 8.94, 32.2], [3.47, 3.61, 29.69], [-3.5, 7.25, 30.29], [0.81, 9.38, 41.26], [-2.95, 3.46, 41.04], [-4.02, 4.54, 39.01], [1.88, 8.3, 38.99], [0.85, 9.42, 36.73], [-2.91, 3.51, 36.73], [-3.95, 4.6, 34.49], [1.94, 8.37, 34.49], [0.88, 9.47, 32.23], [-2.83, 3.57, 32.26], [-3.93, 4.65, 29.66], [2.08, 8.5, 30.3], [-2.42, 6.16, 41.26], [0.27, 6.68, 41.04], [-0.8, 7.77, 39.01], [-1.34, 5.08, 38.99], [-2.37, 6.19, 36.73], [0.32, 6.73, 36.73], [-0.75, 7.83, 34.48], [-1.28, 5.14, 34.48], [-2.32, 6.24, 32.21], [0.36, 6.81, 32.21], [-0.91, 7.93, 29.64], [-1.18, 5.21, 30.22]], "relaxed_positions_A": [[3.25, 3.26, 7.1], [-2.42, 5.81, 6.74], [-3.04, 3.17, 7.16], [2.31, 5.37, 7.33], [-1.88, 7.77, 7.61], [-4.46, 5.19, 7.46], [4.33, 7.51, 7.43], [-0.01, 0.05, 7.56], [0.21, 6.35, 7.49], [1.32, 1.99, 7.72], [-1.2, 10.93, 7.72], [1.33, 8.43, 7.73], [-0.84, 4.19, 7.17], [0.03, 9.65, 9.24], [3.51, 4.94, 9.3], [-3.45, 8.02, 9.36], [0.0, 3.24, 9.16], [-3.1, 4.89, 9.34], [3.01, 7.95, 9.33], [-1.2, 10.89, 10.8], [1.19, 2.03, 10.78], [-1.25, 4.44, 10.73], [1.23, 8.42, 10.81], [-6.44, 6.45, 10.97], [-0.01, 6.42, 10.94], [-1.98, 7.68, 11.12], [1.99, 5.21, 11.08], [4.48, 7.67, 11.12], [-4.46, 5.21, 11.13], [3.22, 6.45, 12.61], [1.66, 3.43, 12.61], [-1.66, 9.47, 12.61], [-3.22, 6.45, 12.61], [1.66, 9.87, 12.61], [-1.66, 3.02, 12.61], [1.98, 5.2, 14.12], [-1.98, 7.69, 14.12], [-4.46, 5.2, 14.12], [4.46, 7.69, 14.12], [0.0, 0.0, 14.26], [0.0, 6.45, 14.26], [1.25, 1.98, 14.4], [-1.25, 10.91, 14.4], [1.25, 8.43, 14.4], [-1.25, 4.46, 14.4], [0.0, 9.67, 15.91], [3.43, 4.79, 15.91], [-3.43, 8.11, 15.91], [0.0, 3.22, 15.91], [-3.02, 4.79, 15.91], [3.02, 8.11, 15.91], [-1.25, 10.91, 17.43], [1.25, 1.98, 17.43], [-1.25, 4.46, 17.43], [1.25, 8.43, 17.43], [0.0, 0.0, 17.57], [0.0, 6.45, 17.57], [-1.98, 7.69, 17.71], [1.98, 5.2, 17.71], [4.46, 7.69, 17.71], [-4.46, 5.2, 17.71], [3.22, 6.45, 19.22], [1.66, 3.43, 19.22], [-1.66, 9.47, 19.22], [-3.22, 6.45, 19.22], [1.66, 9.87, 19.22], [-1.66, 3.02, 19.22], [1.98, 5.2, 20.74], [-1.98, 7.69, 20.74], [-4.46, 5.2, 20.74], [4.46, 7.69, 20.74], [0.0, 0.0, 20.88], [0.0, 6.45, 20.88], [1.25, 1.98, 21.01], [-1.25, 10.91, 21.01], [1.25, 8.43, 21.01], [-1.25, 4.46, 21.01], [0.0, 9.67, 22.53], [3.43, 4.79, 22.53], [-3.43, 8.11, 22.53], [0.0, 3.22, 22.53], [-3.02, 4.79, 22.53], [3.02, 8.11, 22.53], [-1.26, 10.89, 24.09], [1.2, 2.03, 24.1], [-1.23, 4.46, 23.97], [1.34, 8.55, 24.04], [6.36, 6.53, 24.17], [0.05, 6.39, 24.02], [-1.97, 7.62, 24.24], [2.05, 5.18, 24.41], [4.37, 7.69, 24.52], [-4.5, 5.4, 24.19], [3.38, 6.24, 26.11], [1.45, 3.45, 25.98], [-1.45, 9.24, 25.85], [-3.24, 6.4, 25.82], [1.72, 10.15, 25.7], [-1.8, 3.2, 25.73], [2.44, 4.73, 27.69], [-1.66, 7.39, 27.31], [-4.72, 5.46, 27.5], [4.67, 6.9, 28.16], [-0.5, 11.79, 26.72], [0.98, 7.62, 26.16], [0.45, 2.32, 28.01], [-0.98, 9.94, 28.28], [1.2, 7.55, 28.38], [-1.95, 4.25, 28.2], [-3.76, 8.2, 27.82], [-0.5, 5.37, 26.72], [3.08, 8.76, 27.64], [2.75, 6.91, 41.27], [-1.01, 0.98, 41.06], [-2.08, 2.07, 39.02], [3.82, 5.82, 39.0], [2.79, 6.94, 36.74], [-0.97, 1.03, 36.74], [-1.72, 2.41, 34.49], [4.19, 6.18, 34.41], [3.14, 7.28, 32.24], [-0.61, 1.35, 32.18], [-1.58, 2.41, 29.77], [4.09, 6.11, 30.24], [-0.48, 3.68, 41.27], [2.21, 4.21, 41.06], [1.14, 5.29, 39.02], [0.6, 2.6, 39.0], [-0.43, 3.72, 36.74], [2.26, 4.25, 36.74], [1.48, 5.63, 34.5], [0.98, 2.97, 34.39], [-0.09, 4.04, 32.19], [2.58, 4.58, 32.24], [1.48, 5.65, 29.8], [1.08, 3.0, 30.19], [-1.55, 11.21, 41.27], [-5.31, 5.28, 41.06], [-6.38, 6.37, 39.02], [-0.48, 10.12, 39.0], [-1.51, 11.24, 36.74], [-5.27, 5.33, 36.74], [-6.03, 6.71, 34.51], [-0.1, 10.49, 34.4], [-1.15, 11.58, 32.23], [-4.91, 5.66, 32.24], [-5.95, 6.7, 29.37], [0.05, 10.68, 30.21], [-4.78, 7.98, 41.27], [-2.09, 8.51, 41.06], [-3.16, 9.59, 39.02], [-3.7, 6.9, 39.0], [-4.73, 8.02, 36.74], [-2.04, 8.55, 36.74], [-2.81, 9.93, 34.51], [-3.32, 7.27, 34.4], [-4.4, 8.32, 32.24], [-1.7, 8.92, 32.2], [3.62, 3.57, 29.75], [-3.34, 7.28, 30.25], [0.6, 9.06, 41.27], [-3.16, 3.13, 41.06], [-4.23, 4.22, 39.02], [1.67, 7.97, 39.0], [0.64, 9.09, 36.74], [-3.12, 3.18, 36.74], [-3.89, 4.55, 34.49], [2.04, 8.35, 34.39], [0.97, 9.43, 32.2], [-2.74, 3.54, 32.21], [-3.85, 4.65, 29.71], [2.2, 8.47, 30.25], [-2.63, 5.83, 41.27], [0.06, 6.36, 41.06], [-1.01, 7.44, 39.02], [-1.55, 4.75, 39.0], [-2.58, 5.87, 36.74], [0.11, 6.4, 36.74], [-0.66, 7.79, 34.5], [-1.17, 5.11, 34.39], [-2.24, 6.18, 32.22], [0.45, 6.77, 32.22], [-0.74, 7.88, 29.75], [-1.04, 5.25, 30.18]], "largest_force_eV_per_A": 0.039}, "notes_on_the_results": {"warnings": ["Alone, the slab of PdS has states deep in its gap, as a face that isn't fully reconstructed does. Its bare levels, the dipole and the work may therefore be far from a real surface's, and so may the line-up where the crystals hardly bond.", "The Fermi level has reached r²SCAN's own conduction band, whose carriers hold it back, so the barriers are less sure. The edges are read just behind the relaxed atoms.", "A negative barrier's size isn't reliable, since the edges were corrected after the charge had settled, and the k-mesh misses the band's extremum. It means that there is little or no barrier, and that the other is about the gap.", "The joined cell has rearranged, moving an atom of Pd in PdS by 3.3 Å, and another search could end elsewhere.", "The crystals have begun to react or mix, and the values include that. These atoms have lost at least half of their shortest bonds to their own crystal, and are bonded to the other: 1 S of PdS (from Pd to Ru).", "Alone, the slab of PdS has rearranged, moving an atom of Pd by 2.1 Å. Its bare levels are that slab's, and the work is measured against it."]}, "run_times": ["structure search with the learned potential PET-MAD and D3 (184 atoms): 522 s on 16 vCPUs (AMD EPYC).", "r²SCAN+rVV10 potentials and edges of a bulk crystal in our DFT code (16 atoms): 8 s on 16 vCPUs (Intel Xeon).", "HSE06 band edges of a bulk crystal in our DFT code (16 atoms): 10 s on 16 vCPUs (AMD EPYC).", "r²SCAN+rVV10 relaxation of a slab in our DFT code, 3 runs (72 to 184 atoms): 63 to 2,884 s each on 16 vCPUs (AMD EPYC, Intel Xeon).", "r²SCAN+rVV10 single point of a slab in our DFT code (184 atoms): 498 s on 60 vCPUs (Intel Xeon).", "r²SCAN+rVV10 single point of a slab in our DFT code, 2 runs (72 to 112 atoms): 136 to 347 s each on 16 vCPUs (Intel Xeon)."]}